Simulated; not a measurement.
{"series": "The (20-23) twin boundary in WC type crystals", "what_changes": "the crystal", "about": "These values are gathered from the members' own records, and the series may have further members that aren't given here. A pair of members is compared in the methods that have both. The methods disagree on it if two put it in opposite orders, each by more than any stated margin, and it's otherwise too close to tell if one is within that margin. Signs are counted likewise. A percentage is null where the mean size is within the margin. Agreement between methods doesn't show that they're right.", "quantities": [{"quantity": "the boundary's energy, in J/m²", "methods_and_checks": [{"for": ["MoP", "TaN"], "about": "DFT at 0 K in the DFT code, on the lowest form that a search with potentials found, but for any that was set aside. r²SCAN relaxed it, and PBEsol and RPBE are single points, scaled to their own bulk volumes. The boundary has the crystal's own composition. The parted faces keep the boundary's repeat, with no larger reconstruction, and may keep part of the boundary. A larger repeat or a further search may find a weaker cut. Our energies of conducting compounds' boundaries have no lab check, as we found no usable measurement."}, {"for": ["WC"], "about": "DFT at 0 K in the DFT code, on the lowest form that a search with potentials found, but for any that was set aside. r²SCAN relaxed it, and PBEsol and RPBE are single points, scaled to their own bulk volumes. The boundary has the crystal's own composition. The parted faces keep the boundary's repeat, or a small multiple of it, with no larger reconstruction, and may keep part of the boundary. A larger repeat or a further search may find a weaker cut. Our energies of conducting compounds' boundaries have no lab check, as we found no usable measurement."}], "members": [{"member": "MoP", "r²SCAN": 1.232, "PBEsol": 1.195, "RPBE": 1.08}, {"member": "TaN", "note": "Few or none of the search's random starts led straight to this form, so a lower one may well exist. ", "r²SCAN": 2.385, "PBEsol": 2.465, "RPBE": 2.0}, {"member": "WC", "r²SCAN": 3.346, "PBEsol": 3.302, "RPBE": 3.065}], "agreement": {"margin": 0.02, "all methods": {"on_each_member's_sign": {"agree": 3, "disagree": 0}, "on_each_pair's_order": {"agree": 3, "disagree": 0}}, "PBEsol against r²SCAN": {"on_each_member's_sign": {"agree": 3, "disagree": 0}, "on_each_pair's_order": {"agree": 3, "disagree": 0}, "mean_difference": -0.000333, "mean_absolute_difference_as_percent_of_the_mean_size": 2.3, "mean_absolute_difference_in_changes_between_members_as_percent_of_their_mean_size": 5.9}, "RPBE against r²SCAN": {"on_each_member's_sign": {"agree": 3, "disagree": 0}, "on_each_pair's_order": {"agree": 3, "disagree": 0}, "mean_difference": -0.273, "mean_absolute_difference_as_percent_of_the_mean_size": 11.7, "mean_absolute_difference_in_changes_between_members_as_percent_of_their_mean_size": 11.0}}}, {"quantity": "the work of separation, in J/m²", "methods_and_checks": [{"for": ["MoP", "TaN"], "about": "DFT at 0 K in the DFT code, on the lowest form that a search with potentials found, but for any that was set aside. r²SCAN relaxed it, and PBEsol and RPBE are single points, scaled to their own bulk volumes. The boundary has the crystal's own composition. The parted faces keep the boundary's repeat, with no larger reconstruction, and may keep part of the boundary. A larger repeat or a further search may find a weaker cut. Our energies of conducting compounds' boundaries have no lab check, as we found no usable measurement."}, {"for": ["WC"], "about": "DFT at 0 K in the DFT code, on the lowest form that a search with potentials found, but for any that was set aside. r²SCAN relaxed it, and PBEsol and RPBE are single points, scaled to their own bulk volumes. The boundary has the crystal's own composition. The parted faces keep the boundary's repeat, or a small multiple of it, with no larger reconstruction, and may keep part of the boundary. A larger repeat or a further search may find a weaker cut. Our energies of conducting compounds' boundaries have no lab check, as we found no usable measurement."}], "members": [{"member": "MoP", "r²SCAN": 3.62, "PBEsol": 4.01, "RPBE": 3.03}, {"member": "TaN", "note": "Few or none of the search's random starts led straight to this form, so a lower one may well exist. ", "r²SCAN": 4.43, "PBEsol": 4.58, "RPBE": 3.62}, {"member": "WC", "r²SCAN": 5.03, "PBEsol": 5.54, "RPBE": 4.28}], "agreement": {"margin": 0.04, "all methods": {"on_each_member's_sign": {"agree": 3, "disagree": 0}, "on_each_pair's_order": {"agree": 3, "disagree": 0}}, "PBEsol against r²SCAN": {"on_each_member's_sign": {"agree": 3, "disagree": 0}, "on_each_pair's_order": {"agree": 3, "disagree": 0}, "mean_difference": 0.35, "mean_absolute_difference_as_percent_of_the_mean_size": 8.0, "mean_absolute_difference_in_changes_between_members_as_percent_of_their_mean_size": 25.5}, "RPBE against r²SCAN": {"on_each_member's_sign": {"agree": 3, "disagree": 0}, "on_each_pair's_order": {"agree": 3, "disagree": 0}, "mean_difference": -0.717, "mean_absolute_difference_as_percent_of_the_mean_size": 16.4, "mean_absolute_difference_in_changes_between_members_as_percent_of_their_mean_size": 15.6}}}, {"quantity": "the excess volume, in Å³/Å²", "methods_and_checks": [{"for": ["MoP", "TaN"], "about": "DFT at 0 K in the DFT code, on the lowest form that a search with potentials found, but for any that was set aside. r²SCAN relaxed it, and PBEsol and RPBE are single points, scaled to their own bulk volumes. The boundary has the crystal's own composition. The parted faces keep the boundary's repeat, with no larger reconstruction, and may keep part of the boundary. A larger repeat or a further search may find a weaker cut. Our energies of conducting compounds' boundaries have no lab check, as we found no usable measurement."}, {"for": ["WC"], "about": "DFT at 0 K in the DFT code, on the lowest form that a search with potentials found, but for any that was set aside. r²SCAN relaxed it, and PBEsol and RPBE are single points, scaled to their own bulk volumes. The boundary has the crystal's own composition. The parted faces keep the boundary's repeat, or a small multiple of it, with no larger reconstruction, and may keep part of the boundary. A larger repeat or a further search may find a weaker cut. Our energies of conducting compounds' boundaries have no lab check, as we found no usable measurement."}], "members": [{"member": "MoP", "r²SCAN": 0.2}, {"member": "TaN", "note": "Few or none of the search's random starts led straight to this form, so a lower one may well exist. ", "r²SCAN": 0.52}, {"member": "WC", "r²SCAN": 0.12}]}]}